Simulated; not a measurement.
{"formula": "TiMo15", "space_group": "Cmmm", "property": "orbital make-up of the electronic states", "method": {"name": "r²SCAN, with Löwdin's projections of the states", "program": "our DFT code", "known_error": "In our tests on 61 crystals, our DFT code and VASP agreed within 0.05 eV on a centre and 1 point on a share nine times in ten, but another choice of orbitals often changes a share by 10 to 60% of itself, and typically moves a centre by 0.1 eV, or by 0.3 for an early metal's d and 0.7 for a metal's p."}, "notes": ["Our DFT code projects the states on free atoms' orbitals, made orthogonal by Löwdin's method, and our own script averages over energy, so counts and shares are approximate.", "A shell's centre is the mean energy of the middle 80% of its filled states, over all its element's atoms, and its marks are the means around their 10% and 90% points. Its count includes its share of the bonds, so a formally empty shell has one too.", "Energies are from the Fermi level, and states are counted down to −17 eV. A shell may have gaps between its marks, so its centre is a mean and needn't be a level. Weight in a distant band can pull a mark far out, and the centre too.", "Densities of states are of both spins, and are converged to about 5%, except beside narrow peaks and in dips. Those at the Fermi level are averaged over about 0.1 eV, so beside a steep edge they take in its tail.", "The rest of the states lies in shells that aren't named, such as most elements' outer s, or in no orbital, as between the atoms. Most metals' empty p shells aren't projected on, so their neighbours' counts and shares take in part of that weight."], "structure": {"cell": {"a": 6.297, "b": 8.909, "c": 8.909}, "sites": [["Ti", "2a", 0, 0, 0], ["Mo", "2b", 0.5, 0, 0], ["Mo", "2c", 0.5, 0, 0.5], ["Mo", "2d", 0, 0, 0.5], ["Mo", "4e", 0.25, 0.25, 0], ["Mo", "4f", 0.25, 0.25, 0.5], ["Mo", "8n", 0, 0.2488, 0.2493], ["Mo", "8o", 0.2506, 0, 0.2516]], "relaxed_in": "r²SCAN", "starting_structure": "a guess, made by putting other elements into another crystal's structure, and relaxing or resizing it with learned potentials"}, "values": {"filled_shells": {"Ti 3d": {"electrons_per_atom": 2.8, "centre_eV": -1.88, "lower_mark_eV": -4.0, "upper_mark_eV": -0.6}, "Mo 4d": {"electrons_per_atom": 5.2, "centre_eV": -2.82, "lower_mark_eV": -4.6, "upper_mark_eV": -1.0}}, "states_at_the_fermi_level_per_eV_per_atom": 0.48, "mean_states_per_eV_per_atom_in_ranges_from_the_fermi_level": {"−1.5 to 0 eV": 0.74, "−0.3 to 0 eV": 0.5, "0 to 0.3 eV": 0.57, "0 to 1.5 eV": 0.86}, "shares_at_the_fermi_level_percent": {"Mo 4d": 81, "Ti 3d": 5, "the rest": 14}, "states_at_the_fermi_level_per_eV_per_atom_of_its_element": {"Ti 3d": 0.37, "Mo 4d": 0.42}}, "ground_state": {"method": "r²SCAN", "program": "our DFT code", "energy_above_hull_meV_per_atom": 0, "magnetic_order": "none"}, "notes_on_the_results": {"notes": ["Within 1.5 eV of the Fermi level the density of states, per eV and atom and averaged over about 0.1 eV, is highest (1.40) at the lower end of that range. Within 1.5 eV of the Fermi level it is lowest (0.42) at −0.35 eV."]}, "run_times": {"this_property": ["Our DFT code, r²SCAN single point with density of states (16 atoms, 196 k-points, 1,352-point k-mesh for the density of states): 57 s on 16 vCPUs (AMD EPYC)."]}}